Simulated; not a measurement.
{"formula": "FrBe4As3", "space_group": "P4/mmm", "property": "orbital make-up of the electronic states", "method": {"name": "r²SCAN, with Löwdin's projections of the states", "program": "our DFT code", "known_error": "In our tests on 61 crystals, our DFT code and VASP agreed within 0.05 eV on a centre and 1 point on a share nine times in ten, but another choice of orbitals often changes a share by 10 to 60% of itself, and typically moves a centre by 0.1 eV, or by 0.3 for an early metal's d and 0.7 for a metal's p."}, "notes": ["Our DFT code projects the states on free atoms' orbitals, made orthogonal by Löwdin's method, and our own script averages over energy, so counts and shares are approximate.", "A shell's centre is the mean energy of the middle 80% of its filled states, over all its element's atoms, and its marks are the means around their 10% and 90% points. Its count includes its share of the bonds, so a formally empty shell has one too.", "Energies are from the valence-band top, and states are counted down to −17 eV. A shell may have gaps between its marks, so its centre is a mean and needn't be a level. Weight in a distant band can pull a mark far out, and the centre too.", "The shares of the highest filled and the lowest empty state are means over any states that are degenerate with them. Those within 0.3 eV can differ, since a flatter band nearby can outweigh that state.", "The values leave out spin–orbit coupling.", "The remaining notes are on the crystal's structure and ground state.", "Nearly all the compounds of Fr from which the hull is built are copies of like elements' compounds, so a missing competing phase is likelier than usual.", "With spin–orbit coupling a gap in r²SCAN is usually too narrow, so it needn't be nearer the real one than the gap without."], "caution": "Some of these results are doubtful; see the notes after them.", "values": {"filled_shells": {"As 4s": {"electrons_per_atom": 1.3, "centre_eV": -10.83, "lower_mark_eV": -12.6, "upper_mark_eV": -4.5}, "As 4p": {"electrons_per_atom": 3.8, "centre_eV": -3.03, "lower_mark_eV": -5.9, "upper_mark_eV": -1.0}}, "shares_within_0.3_eV_of_the_valence_band_top_percent": {"As 4p": 91, "the rest": 9}, "shares_within_0.3_eV_of_the_conduction_band_bottom_percent": {"As 4s": 19, "As 4p": 2, "the rest": 79}, "shares_of_the_highest_filled_state_percent": {"As 4p": 92, "the rest": 8}, "shares_of_the_lowest_empty_state_percent": {"As 4s": 29, "the rest": 71}}, "structure": {"cell": {"a": 3.822, "c": 10.551}, "sites": [["Fr", "1a", 0, 0, 0], ["Be", "4i", 0, 0.5, 0.3614], ["As", "1b", 0, 0, 0.5], ["As", "2h", 0.5, 0.5, 0.2473]], "relaxed_in": "r²SCAN", "starting_structure": "a guess, made by putting other elements into another crystal's structure, with its cell estimated from like compounds, by learned potentials and a fit to DFT's volumes"}, "ground_state": {"method": "r²SCAN", "program": "our DFT code", "energy_above_hull_meV_per_atom": 0, "magnetic_order": "none"}, "notes_on_the_results": {"notes": ["The rest of the states lies in shells that aren't named, such as most elements' outer s, or in no orbital, as between the atoms. At the conduction-band bottom it is so large that the named shells are a poor description. Most metals' empty p shells aren't projected on, so their neighbours' counts and shares take in part of that weight.", "The remaining notes are on the crystal's structure and ground state.", "At its size, the gap in r²SCAN is typically 20 to 40% too narrow, by our tests, and can be under half the real one."]}, "run_times": {"this_property": ["Our DFT code, r²SCAN single point with density of states (8 atoms, 192 k-points, 1,350-point k-mesh for the density of states): 9 s on 16 vCPUs (Intel Xeon)."]}}